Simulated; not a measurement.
{"formula": "Zr8S3", "space_group": "C2/m", "property": "magnetic ground state among collinear orders", "method": {"name": "r²SCAN", "program": "dft", "known_error": "On metals with no moment on V to Ni or in an f shell in our tests, it told rightly whether a magnet has a net moment or is an antiferromagnet in 4 of 7, gave moments to 7 of 18 that have no magnetic order, and made weak magnets' moments several times too large. Its competing phases and elements may have used any of our builds. Put on one zero, their energies agreed within 0.13 meV per atom in nine of ten, but about one magnetic run in fifty ended in another state."}, "notes": ["The moments are spins alone, and a site's is that within a sphere whose radius is about 0.4 of its atom's shortest bond.", "A label such as Zr6 counts that element's sites, in the structure's order."], "caution": "Some of these results are doubtful; see the notes after them.", "values": {"magnetic_order": "ferromagnetic", "kind_of_order_is_decided_in_this_method": false, "net_moment_μB_per_formula_unit": 0.28, "magnetisation_T": 0.015, "site_moments_μB": {"Zr6": 0.24, "Zr11": 0.08}, "spin_polarisation_at_fermi_level_percent": -2, "list_of_orders": [{"order": "spins opposed in all of the Zr6–Zr6 pairs at 11.69 Å and none at 16.70 Å", "energy_meV_per_magnetic_atom": -2.0}, {"order": "spins opposed in all of the Zr6–Zr6 pairs at 11.69 Å and all at 16.70 Å", "energy_meV_per_magnetic_atom": -1.1}, {"order": "spins opposed in none of the Zr6–Zr6 pairs at 11.69 Å and all at 16.70 Å", "energy_meV_per_magnetic_atom": -0.2}, {"order": "parallel spins", "energy_meV_per_magnetic_atom": 0}]}, "structure": {"cell": {"a": 27.344, "b": 3.537, "c": 21.232, "beta": 123.12}, "sites": [["Zr", "4i", 0.0101, 0, 0.4264], ["Zr", "4i", 0.0098, 0, 0.9082], ["Zr", "4i", 0.0567, 0, 0.2775], ["Zr", "4i", 0.1526, 0, 0.2085], ["Zr", "4i", 0.1631, 0, 0.8413], ["Zr", "4i", 0.1999, 0, 0.4695], ["Zr", "4i", 0.2347, 0, 0.043], ["Zr", "4i", 0.284, 0, 0.3926], ["Zr", "4i", 0.3015, 0, 0.8731], ["Zr", "4i", 0.3042, 0, 0.2541], ["Zr", "4i", 0.3297, 0, 0.6616], ["Zr", "4i", 0.3791, 0, 0.0719], ["Zr", "4i", 0.4061, 0, 0.5835], ["Zr", "4i", 0.417, 0, 0.425], ["Zr", "4i", 0.4309, 0, 0.9427], ["Zr", "4i", 0.4467, 0, 0.2759], ["S", "4i", 0.0552, 0, 0.822], ["S", "4i", 0.107, 0, 0.685], ["S", "4i", 0.1256, 0, 0.024], ["S", "4i", 0.1295, 0, 0.5265], ["S", "4i", 0.2584, 0, 0.7204], ["S", "4i", 0.4289, 0, 0.8084]], "relaxed_in": "r²SCAN", "starting_structure": "a guess, made by putting other elements into another crystal's structure, and relaxing or resizing it with learned potentials"}, "ground_state": {"method": "r²SCAN", "program": "dft", "energy_above_hull_meV_per_atom": 12}, "notes_on_the_results": {"notes": ["By their coarse meshes of k-points, the list's energies can be several meV off.", "The polarisation is averaged over about 0.1 eV, and is negative since it favours the minority spin.", "The magnetic order is undecided, since the lowest states are too close to rank with confidence. The values are for one of them. DFT often gives a metal weak moments that the real one lacks, so this one's may not be real.", "No state is clearly lower than this one, of those found from 14 collinear starts. The list's distances and energies, per magnetic atom, are from rougher runs with fewer k-points, on the structure relaxed from parallel spins. With the full k-points, and relaxed only where that promised a gain, the best other state lies 0.6 meV per magnetic atom lower. That is so slight that parallel spins are shown by convention. The list leaves out the state without moments, which lies at +11.7. The atoms that count as magnetic here are 6% of the Zr."]}}